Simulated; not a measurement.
{"formula": "V4SiTe4", "space_group": "Pbam", "property": "Bader charges", "method": {"name": "r²SCAN+rVV10, with Bader's analysis of the density", "program": "our DFT code", "known_error": "In our tests on over 100 crystals, our DFT code's and VASP's mean charges of an element differed by 0.01 e in the median, and by about 0.3 e at most, in perchlorates, where our DFT code's match a calculation with all the electrons."}, "notes": ["A Bader charge is not an oxidation state: in a salt it's usually smaller, and in an alloy it also counts how the atoms share the space.", "Our own script averages the atoms' charges, and gives any maximum of the density on a bond between two like atoms of a non-metal or metalloid to those atoms.", "Electrons between the atoms, as in an electride, count as an atom's unless the density has a maximum there.", "The values leave out spin–orbit coupling."], "caution": "The crystal's structure or ground state is in some doubt; see the notes after the results.", "structure": {"cell": {"a": 10.258, "b": 17.781, "c": 4.575}, "sites": [["V", "4g", 0.0581, 0.1171, 0], ["V", "4g", 0.2045, 0.9679, 0], ["V", "4h", 0.1032, 0.894, 0.5], ["V", "4h", 0.1847, 0.0605, 0.5], ["Si", "4e", 0, 0, 0.25], ["Te", "4g", 0.178, 0.8177, 0], ["Te", "4g", 0.1788, 0.6039, 0], ["Te", "4h", 0.0965, 0.2036, 0.5], ["Te", "4h", 0.1485, 0.4424, 0.5]], "relaxed_in": "r²SCAN+rVV10", "starting_structure": "a guess, made by putting other elements into another crystal's structure, and relaxing or resizing it with learned potentials"}, "values": {"mean_charges_e": {"V": 0.96, "Si": -1.2, "Te": -0.66}, "mean_basin_volumes_Å3": {"V": 10.9, "Si": 14.6, "Te": 37.6}}, "ground_state": {"method": "r²SCAN+rVV10", "program": "our DFT code", "energy_above_hull_meV_per_atom": 51, "magnetic_order": "antiferromagnetic", "kind_of_order_is_decided_in_this_method": false}, "notes_on_the_results": {"notes": ["The remaining notes are on the crystal's structure and ground state.", "The magnetic order is undecided, since the lowest states are too close to rank with confidence. DFT often gives a metal weak moments that the real one lacks, so this one's may not be real."]}, "run_times": {"this_property": ["Our DFT code, r²SCAN+rVV10 single point with Bader charges (36 atoms, 165 k-points, spin-polarised): 25 min on 16 vCPUs (AMD EPYC)."]}}